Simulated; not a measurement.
{"series": "The ideal strength of fluorite-type crystals in shear on (1 1 0) along [1 -1 0]", "what_changes": "the crystal", "about": "These values are gathered from the members' own records, and the series may have further members that aren't given here. A pair of members is compared in the methods that have both. The methods disagree on it if two put it in opposite orders, each by more than any stated margin, and it's otherwise too close to tell if one is within that margin. Signs are counted likewise. A percentage is null where the mean size is within the margin. Agreement between methods doesn't show that they're right.", "quantities": [{"quantity": "the peak stress, in GPa", "methods_and_checks": ["The ideal strength is the first peak of the true stress against the engineering strain, along a path that keeps the cell's periodicity and the symmetry that the load leaves. It is an upper bound for a crystal with no defects, and real ones usually fail far below it. Each functional followed its own path in VASP 6.6.1 (a patched build). On the cases calculated so far, the main method missed its check against published measurements, most of them taken from abstracts or at second hand: a crystal's lowest limit in shear differed from the stress at an indenter's first pop-in by 38% (1.9 GPa) at the median of 22 crystals, and was the higher in 12, and the order was right in 83% of the pairs whose measurements differ by over 30%."], "members": [{"member": "fluorite-type CoSi2", "note": "In r²SCAN the path becomes unstable at about 19.0% strain and 10.2 GPa, which is 35% of its highest stress, by a soft phonon at q = (0, 1, 0). Beyond that the crystal would leave this path. It may fail there, or turn into a less symmetric form that carries more, which wasn't followed.", "r2SCAN": 29.0, "PBEsol": 28.5, "RPBE": 24.1}, {"member": "fluorite-type PtAl2", "note": "In r²SCAN the path becomes unstable at about 12.1% strain and 4.48 GPa, which is 23% of its highest stress, by a long elastic wave that runs along about (-0.7, 0, 0.8) in x, y and z and moves the atoms along (0, 1, 0). Beyond that the crystal would leave this path. It may fail there, or turn into a less symmetric form that carries more, which wasn't followed.", "r2SCAN": 19.8, "PBEsol": 19.1, "RPBE": 16.8}], "agreement": {"margin": 0.2, "all methods": {"on_each_member's_sign": {"agree": 2, "disagree": 0}, "on_each_pair's_order": {"agree": 1, "disagree": 0}}, "PBEsol against r2SCAN": {"on_each_member's_sign": {"agree": 2, "disagree": 0}, "on_each_pair's_order": {"agree": 1, "disagree": 0}, "mean_difference": -0.6, "mean_absolute_difference_as_percent_of_the_mean_size": 2.5, "mean_absolute_difference_in_changes_between_members_as_percent_of_their_mean_size": 2.2}, "RPBE against r2SCAN": {"on_each_member's_sign": {"agree": 2, "disagree": 0}, "on_each_pair's_order": {"agree": 1, "disagree": 0}, "mean_difference": -3.95, "mean_absolute_difference_as_percent_of_the_mean_size": 16.2, "mean_absolute_difference_in_changes_between_members_as_percent_of_their_mean_size": 20.7}}}, {"quantity": "the strain at the peak, in per cent", "methods_and_checks": ["The ideal strength is the first peak of the true stress against the engineering strain, along a path that keeps the cell's periodicity and the symmetry that the load leaves. It is an upper bound for a crystal with no defects, and real ones usually fail far below it. Each functional followed its own path in VASP 6.6.1 (a patched build). On the cases calculated so far, the main method missed its check against published measurements, most of them taken from abstracts or at second hand: a crystal's lowest limit in shear differed from the stress at an indenter's first pop-in by 38% (1.9 GPa) at the median of 22 crystals, and was the higher in 12, and the order was right in 83% of the pairs whose measurements differ by over 30%."], "members": [{"member": "fluorite-type CoSi2", "note": "In r²SCAN the path becomes unstable at about 19.0% strain and 10.2 GPa, which is 35% of its highest stress, by a soft phonon at q = (0, 1, 0). Beyond that the crystal would leave this path. It may fail there, or turn into a less symmetric form that carries more, which wasn't followed.", "r2SCAN": 50.5, "PBEsol": 49.0, "RPBE": 49.0}, {"member": "fluorite-type PtAl2", "note": "In r²SCAN the path becomes unstable at about 12.1% strain and 4.48 GPa, which is 23% of its highest stress, by a long elastic wave that runs along about (-0.7, 0, 0.8) in x, y and z and moves the atoms along (0, 1, 0). Beyond that the crystal would leave this path. It may fail there, or turn into a less symmetric form that carries more, which wasn't followed.", "r2SCAN": 42.9, "PBEsol": 42.9, "RPBE": 42.9}], "agreement": {"margin": 2.0, "all methods": {"on_each_member's_sign": {"agree": 2, "disagree": 0}, "on_each_pair's_order": {"agree": 1, "disagree": 0}}, "PBEsol against r2SCAN": {"on_each_member's_sign": {"agree": 2, "disagree": 0}, "on_each_pair's_order": {"agree": 1, "disagree": 0}, "mean_difference": -0.75, "mean_absolute_difference_as_percent_of_the_mean_size": 1.6, "mean_absolute_difference_in_changes_between_members_as_percent_of_their_mean_size": 19.7}, "RPBE against r2SCAN": {"on_each_member's_sign": {"agree": 2, "disagree": 0}, "on_each_pair's_order": {"agree": 1, "disagree": 0}, "mean_difference": -0.75, "mean_absolute_difference_as_percent_of_the_mean_size": 1.6, "mean_absolute_difference_in_changes_between_members_as_percent_of_their_mean_size": 19.7}}}]}